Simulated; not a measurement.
{"series": "Adsorption of SiMe3(NMe2) on metals with adsorbed O", "what_changes": "the metal, with its usual cover of O", "about": "These values are gathered from the members' own records, and the series may have further members that aren't given here. A pair of members is compared in the methods that have both. The methods disagree on it if two put it in opposite orders, each by more than any stated margin, and it's otherwise too close to tell if one is within that margin. Signs are counted likewise. A percentage is null where the mean size is within the margin. Agreement between methods doesn't show that they're right.", "quantities": [{"quantity": "adsorption energy, in eV", "methods_and_checks": ["Plane-wave PAW DFT, with one adsorbate in a periodic slab's cell. A learned potential proposed the poses, r²SCAN+rVV10 relaxed the best, and the other functionals took its lowest structure, which they relaxed again on metals and left as it was elsewhere, so another form may be lower in them. Each value is for the lowest structure found in which the adsorbate stays whole, counted from the clean slab and the free adsorbate, and is negative for binding. A member that reacted in every start, or in effect in its lowest structure, is missing. Reactions weren't searched for and no barrier was calculated, so a member with no remark on a lower product may be only metastable too. Members can also differ in their cell, as each one's coverage shows, and unlike surfaces in their slab's thickness and in how fully they're ended."], "members": [{"member": "Mo(110), with half a layer of O in threefold hollows (2×1)", "note": "0.9 per nm²; N partly bonded to the surface's Mo at 2.72 Å; its class is unchecked against measurements", "r²SCAN+rVV10": -0.92, "rev-vdW-DF2": -0.73, "vdW-DF2": -0.72}, {"member": "Ru(0001), with a quarter layer of O in hcp hollows (2×2)", "note": "1.0 per nm²; H bonded to the surface's Ru at 2.05 Å; its class is unchecked against measurements", "r²SCAN+rVV10": -1.21, "rev-vdW-DF2": -1.04, "vdW-DF2": -0.75}, {"member": "W(110), with half a layer of O in threefold hollows (2×1)", "note": "0.9 per nm²; no bond to the surface; its class is unchecked against measurements", "r²SCAN+rVV10": -0.85, "rev-vdW-DF2": -0.72, "vdW-DF2": -0.69}, {"member": "Ir(111), with a quarter layer of O in fcc hollows (2×2)", "note": "1.0 per nm²; H bonded to the surface's Ir at 1.79 Å; the search also met a lower product of a reaction, at -2.17 eV in r²SCAN+rVV10; its class is unchecked against measurements", "r²SCAN+rVV10": -1.37, "rev-vdW-DF2": -1.17, "vdW-DF2": -0.88}, {"member": "Pt(111), with a quarter layer of O in fcc hollows (2×2)", "note": "0.9 per nm²; H bonded to the surface's Pt at 1.79 Å; its class is unchecked against measurements", "r²SCAN+rVV10": -1.25, "rev-vdW-DF2": -1.07, "vdW-DF2": -0.85}], "agreement": {"margin": 0.05, "all methods": {"on_each_member's_sign": {"agree": 5, "disagree": 0}, "on_each_pair's_order": {"agree": 6, "disagree": 0, "too_close_to_tell": 4}}, "rev-vdW-DF2 against r²SCAN+rVV10": {"on_each_member's_sign": {"agree": 5, "disagree": 0}, "on_each_pair's_order": {"agree": 8, "disagree": 0, "too_close_to_tell": 2}, "mean_difference": 0.174, "mean_absolute_difference_as_percent_of_the_mean_size": 15.5, "mean_absolute_difference_in_changes_between_members_as_percent_of_their_mean_size": 11.7}, "vdW-DF2 against r²SCAN+rVV10": {"on_each_member's_sign": {"agree": 5, "disagree": 0}, "on_each_pair's_order": {"agree": 6, "disagree": 0, "too_close_to_tell": 4}, "mean_difference": 0.342, "mean_absolute_difference_as_percent_of_the_mean_size": 30.5, "mean_absolute_difference_in_changes_between_members_as_percent_of_their_mean_size": 67.2}}}]}